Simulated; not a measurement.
{"formula": "FrRbAt2O6", "space_group": "Pm", "property": "band gap", "method": {"name": "HSE06, without phonons or spin–orbit coupling, but for the values that name the coupling", "program": "dft", "known_error": "We have no test against measurement on compounds of Po or At, and in our tests on 56 of Tl, Pb or Bi, HSE06 without spin–orbit coupling missed the measured gap by 0.5 eV on average, and was usually too wide."}, "notes": ["The change that spin–orbit coupling makes to the gap is from HSE06 made self-consistent with it.", "In our tests on 16 gaps under 4 eV, HSE06 with the coupling was 0.2 eV narrower than measured on average, and it can be 1 eV narrower in an ionic crystal.", "Coordinates of k are in the reciprocal axes of the conventional cell.", "The remaining notes are on the crystal's structure and ground state.", "Nearly all the compounds of At and Fr from which the hull is built are copies of like elements' compounds, so a missing competing phase is likelier than usual.", "Spin–orbit coupling, left out unless a result names it, is strong in At. In our r²SCAN tests it raised four astatides' formation energies by 0.2 eV per At atom, lowered KAtF₄'s by as much, and narrowed the astatides' gaps by up to 0.9 eV."], "structure": {"cell": {"a": 4.526, "b": 6.502, "c": 6.501, "beta": 90.31}, "sites": [["Fr", "1a", 0, 0, 0], ["Rb", "1b", -0.0018, 0.5, 0.5058], ["At", "1a", 0.5158, 0, 0.5135], ["At", "1b", 0.4829, 0.5, 0.0182], ["O", "1a", 0.945, 0, 0.4902], ["O", "1b", 0.0542, 0.5, 0.9873], ["O", "2c", 0.494, 0.2273, 0.7074], ["O", "2c", 0.5039, 0.2807, 0.2197]], "relaxed_in": "r²SCAN", "starting_structure": "a guess, made by putting other elements into another crystal's structure, with its cell estimated from like compounds, by learned potentials and a fit to DFT's volumes"}, "values": {"band_gap_eV": 2.99, "gap_type": "direct", "valence_top_at": "zone-boundary point k = (0.5, 0, 0)", "conduction_bottom_at": "zone-boundary point k = (0.5, 0, 0)", "least_direct_gap_eV": 2.99, "band_gap_with_spin_orbit_eV": 2.07, "least_direct_gap_with_spin_orbit_eV": 2.07}, "ground_state": {"method": "r²SCAN", "program": "dft", "energy_above_hull_meV_per_atom": 10, "band_gap_eV": 2.43, "band_gap_with_spin_orbit_eV": 1.54, "magnetic_order": "none"}, "run_times": {"this_property": ["HSE06 single point with band energies, 2 runs (10 atoms): 26 s (24 k-points, bands at 2 k-points) and 31 s (54 k-points, bands at 1 k-point) on 16 vCPUs (Intel Xeon).", "HSE06+SOC single point with band energies (10 atoms, 24 k-points, bands at 2 k-points): 5.4 min on 32 vCPUs (Intel Xeon).", "Together these used 3.1 vCPU-hours."]}}